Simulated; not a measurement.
{"reaction": "GaF3 + SnCl4 → GaClF2 + SnCl3F", "what": "Exchange of ligands in the gas: F on Ga changes places with Cl on the Sn of SnCl4.", "about": "One reaction of two uncharged molecules in the gas. The first is a precursor for atomic layer or chemical vapour deposition, a fragment of one or the product of its earlier exchanges, and the other a co-reactant, etchant, by-product or radical that it may meet. Such reactions run where doses overlap, and are only analogues of those on a surface. The reaction was listed by rule, so the same pair may react faster in another way, and its molecules may never have been made. Each is taken as a monomer, though some, such as BH3 and many of Al's, dimerise. Formulas show which atoms are joined, and no multiple bonds.", "method": {"program": "PySCF 2.15.1, in Gaussian basis sets with density fitting. Elements beyond Kr have scalar-relativistic core potentials, and lighter ones no relativity.", "search": "The learned potential OrbMol-v2 searched each molecule's shapes, conformers and spins. It sought the path from random guesses with the bonds half made, and by drawing the free molecules together, and followed each saddle down on both sides. Isomers of one complex are taken to interconvert freely.", "structures": "The lowest few forms of each molecule and the lowest path's saddles were relaxed in ωB97X-D3(BJ), in def2-TZVP with def2-SVP on C and H. So were that path's intermediates, and the reactants' complex and the deepest one where the potential binds them by over 34 kJ/mol, in one whole spin. That functional also gave the harmonic vibrations (by finite differences), the dipoles, the Mayer bond orders and the Hirshfeld charges, whose free atoms are spherical, spin-restricted Hartree–Fock ones.", "energies": "Single points on those structures in def2-TZVPD, with no counterpoise correction. ωB97M-V is the main method, and each molecule has the spin that is lowest in it. Open shells are unrestricted, and so is a singlet saddle, pair's complex or molecule with a partly filled d shell, where ωB97X-D3(BJ) finds that lower. Those states were tested for stability only in that functional, from which the others start. The d⁰ molecules of Cr, Ru and Os were tested too, unless a doubt says otherwise, but are taken as open shells only where all four functionals prefer that by 8 kJ/mol or more, since exact exchange favours it. Other singlet molecules are restricted and untested. r²SCAN has no exact exchange, and usually puts barriers too low. Spin–orbit coupling is left out, but for the levels of free O, OH and halogen atoms, which are from separate first-order PBE0 runs in our DFT code.", "CCSD(T)": "On restricted Hartree–Fock orbitals with a frozen core, in def2-TZVPP, plus MP2's change on going to def2-QZVPP. It isn't extrapolated to a complete basis. Transition metals' outer s and p shells, and the d shells of Ga to Br and In to I, are correlated in these valence bases with no counterpoise correction, which overbinds their saddles and complexes (by up to 26 kJ/mol, or 39%, in a few tests in MP2).", "thermal_terms": "Ideal gases at 1 bar, of rigid rotors with unscaled harmonic vibrations, each in one conformer. The entropy of modes under about 100 cm⁻¹ is damped by Grimme's formula. All the methods share these terms.", "rates": "Transition-state theory from the free reactants over each saddle, with Eckart's tunnelling. That is in series with their meeting, as hard spheres 5 Å across, and with the products' parting, by detailed balance with such a meeting (or for a single product, with its falling apart at kT/h). They're forward rates, in the limit of high pressure, with any complex in a steady state. An error of 10 kJ/mol changes one eightfold at 300 °C. The shared entropies' error can be tenfold too, and isn't in the spread."}, "known_errors": ["Against measurements on small molecules, ωB97M-V missed three of our five marks. Its reaction enthalpies are off by 7 kJ/mol on average (8%) in 27 cases with no transition metal, which passed, and by 20 (24%) in 14 with one, which missed. Its 16 rates of abstraction are off threefold on average, which passed. Its 12 other rates are off twentyfold, and their changes between like cases by 106%, which missed. The worst are its only two of transition metals: Ti(NMe2)4 with NH3 is ten million times too slow, for no known reason, and Fe(CO)4 with H2, which changes spin, 20,000 times too fast. Its 20 activation energies are off by 7 kJ/mol (42%), which missed. In that order CCSD(T), which lacks that Ti case, is off by 6%, 16%, elevenfold, eightfold and 21%. Four more cases have no calculated rate. Nearly all the rates are of silanes and germanes, and none is of Mo, W, Ru, Rh or Ir, nor of an exchange between centres, a silylation, an addition to an oxo or a transfer of O.", "In 47 random cases with a rate, most of them small, a separate search from other random starts gave one over ten times higher in 1 (2%), by 300,000 times, and over ten times lower in 2.", "DFT refines only the potential's lowest saddle for a stage, unless that fails. "], "molecules": {"GaF3": {"spin": "singlet", "reacting_bonds": ["Ga–F 1.73 Å, order 1.06"], "charges_e": ["Ga +0.83"], "dipole_D": 0.02, "symmetry_number": 6}, "SnCl4": {"spin": "singlet", "reacting_bonds": ["Sn–Cl 2.28 Å, order 1.04"], "charges_e": ["Sn +0.56"], "dipole_D": 0.02, "symmetry_number": 12}, "GaClF2": {"spin": "singlet", "reacting_bonds": ["Ga–Cl 2.09 Å, order 1.22"], "charges_e": ["Ga +0.72"], "dipole_D": 0.96, "symmetry_number": 2}, "SnCl3F": {"spin": "singlet", "reacting_bonds": ["Sn–F 1.89 Å, order 0.87"], "charges_e": ["Sn +0.65"], "dipole_D": 1.12, "symmetry_number": 3}}, "reaction_enthalpy_at_298_K_kJ_mol": {"ωB97M-V": -4.0, "PW6B95-D3(BJ)": -2.8, "PBE0-D3(BJ)": -2.0, "r²SCAN-D4": -6.2, "CCSD(T)": -2.4, "range": "4.2 kJ/mol, of values near zero", "signs": "too near zero to tell"}, "of_which_zero_point_kJ_mol": 0.0, "reaction_entropy_at_298_K_J_mol_K": 22.2, "ωB97M-V_reaction_free_energy_at_1_bar_kJ_mol": {"100 °C": -12.4, "200 °C": -14.8, "300 °C": -17.2, "400 °C": -19.6}, "paths": [{"whole_spin": "singlet", "tries": 64, "path": "The lowest found. A lower one may exist.", "stages": [{"no_barrier": "On the potential the free reactants can fall together into an intermediate with both the old and the new bonds with no barrier. ωB97X-D3(BJ) single points at 19 places on that approach, from +1 to -93 kJ/mol over those molecules in their lowest spins, show none over 4 kJ/mol, though one between two of them wouldn't show, and that functional and basis tend to bind more than ωB97M-V does."}, {"no_saddle_in_DFT": "The potential has one between an intermediate with both the old and the new bonds and the products' complex. DFT converged one from it, but its descents didn't reach those minima.", "electronic_energy_of_the_potentials_saddle_over_the_free_reactants_kJ_mol": {"ωB97M-V": -75.0, "PW6B95-D3(BJ)": -72.7, "PBE0-D3(BJ)": -71.0, "r²SCAN-D4": -84.5, "range": "13.5 kJ/mol, 18% of their mean size", "signs": "agree"}}], "lowest_complexes_found": [{"what": "the products' complex", "enthalpy_over_the_free_reactants_at_298_K_kJ_mol": {"ωB97M-V": -111.0, "PW6B95-D3(BJ)": -104.4, "PBE0-D3(BJ)": -100.6, "r²SCAN-D4": -118.1, "range": "17.5 kJ/mol, 16% of their mean size", "signs": "agree"}, "entropy_at_298_K_J_mol_K": -147.1, "parting": ["Ga–F 1.92 Å, order 0.50", "Sn–Cl 4.61 Å, order 0.00"], "forming": ["Ga–Cl 2.10 Å, order 1.22", "Sn–F 2.06 Å, order 0.45"], "other_bonds_between_the_two": ["F–Sn 2.18 Å, order 0.37"], "charge_on_the_first_reactants_atoms_e": -0.07}, {"what": "an intermediate with both the old and the new bonds", "enthalpy_over_the_free_reactants_at_298_K_kJ_mol": {"ωB97M-V": -75.5, "PW6B95-D3(BJ)": -72.6, "PBE0-D3(BJ)": -71.6, "r²SCAN-D4": -83.8, "range": "12.2 kJ/mol, 16% of their mean size", "signs": "agree"}, "entropy_at_298_K_J_mol_K": -149.7, "parting": ["Ga–F 1.85 Å, order 0.63", "Sn–Cl 2.46 Å, order 0.66"], "forming": ["Ga–Cl 2.30 Å, order 0.58", "Sn–F 2.21 Å, order 0.33"], "charge_on_the_first_reactants_atoms_e": -0.15}]}], "rates": {"no_saddle": "The methods enter only by the reaction's free energy, so their agreement says nothing of the rate's error.", "°C": [100, 200, 300, 400], "log10_rate_constant_cm3_per_molecule_and_s": {"hard spheres": [-9.6, -9.6, -9.5, -9.5]}, "ωB97M-V_log10_chance_per_collision": [0.0, 0.0, 0.0, 0.0], "ωB97M-V_limited_at_300_°C_by": "the reactants' meeting, so this is only a ceiling, and the need to line up can make the real rate far lower"}, "doubts": ["Some of these results are doubtful; see the notes after them."], "notes_on_the_results": {"doubts": ["A stage of the singlet path has no saddle in DFT, and its rate takes that stage to be no bottleneck."]}, "run_times": ["search over shapes, conformers and spins, with the learned potential OrbMol-v2, 4 runs (4 to 5 atoms): 13 to 18 s each on 4 vCPUs (AMD EPYC, Intel Xeon).", "ωB97X-D3(BJ) relaxations and vibrations, and single points in four functionals, in PySCF, 2 runs (4 atoms): 86 to 106 s each on 4 vCPUs (AMD EPYC, Intel Xeon).", "ωB97X-D3(BJ) relaxations and vibrations, and single points in four functionals, in PySCF, 2 runs (5 atoms): 92 to 148 s each on 8 vCPUs (AMD EPYC, Intel Xeon).", "search for a reaction's path, with the learned potential OrbMol-v2 (9 atoms): 129 s on 16 vCPUs (Intel Xeon).", "ωB97X-D3(BJ) single points along a path, in PySCF (9 atoms): 691 s on 16 vCPUs (AMD EPYC).", "ωB97X-D3(BJ) saddle search and vibrations, and single points in four functionals, in PySCF (9 atoms): 7,041 s on 16 vCPUs (AMD EPYC).", "ωB97X-D3(BJ) relaxation of a complex, its vibrations, and single points in four functionals, in PySCF, 2 runs (9 atoms): 1,038 to 1,504 s each on 16 vCPUs (AMD EPYC).", "CCSD(T) in a triple-zeta basis, and MP2 in that and a quadruple-zeta one, in PySCF (4 atoms): 91 s on 4 vCPUs (Intel Xeon).", "CCSD(T) in a triple-zeta basis, and MP2 in that and a quadruple-zeta one, in PySCF, 3 runs (4 to 5 atoms): 58 to 310 s each on 8 vCPUs (AMD EPYC)."]}